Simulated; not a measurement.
{"formula": "CuTa4Se8", "space_group": "P6_3/mmc", "property": "plasma frequency and Fermi velocity", "method": {"name": "r²SCAN", "program": "The DFT code and BoltzTraP2 26.3.1", "known_error": "In our tests on 28 metals, its plasma frequencies missed the measured ones by 13% in the median and were mostly too high, most of all in the magnets Fe and FeSn, at 1.7 and 2.6 times the measured."}, "notes": ["BoltzTraP2 interpolated the bands from 84 irreducible k-points. The sums over the Fermi surface are at 300 K, without spin–orbit coupling. The plasma frequency is Drude's, unscreened. All electrons are taken to have one mean free path λ, which isn't calculated. Correlations that make electrons heavier are left out."], "values": {"plasma_frequency_eV": 2.03, "rms_fermi_velocity_1e5_m_per_s": 3.02, "resistivity_times_mean_free_path_1e-16_ohm_m2": 36.8, "lowest_plasma_frequency_eV": 0.85, "highest_plasma_frequency_eV": 2.41, "resistivity_times_mean_free_path_along_best_axis_1e-16_ohm_m2": 26.3, "resistivity_times_mean_free_path_along_worst_axis_1e-16_ohm_m2": 181}, "structure": {"cell": {"a": 6.962, "c": 12.885}, "sites": [["Cu", "2a", 0, 0, 0], ["Ta", "2b", 0, 0, 0.25], ["Ta", "6h", 0.4894, 0.9788, 0.25], ["Se", "4f", "1/3", "2/3", 0.1146], ["Se", "12k", 0.1694, 0.3388, 0.6241]], "relaxed_in": "r²SCAN", "starting_structure": "a guess, made by putting other elements into another crystal's structure, and relaxing or resizing it with learned potentials"}, "ground_state": {"method": "r²SCAN", "program": "dft", "energy_above_hull_meV_per_atom": 10, "magnetic_order": "none"}, "notes_on_the_results": {"notes": ["The plasma frequency is 2.41 eV in the ab plane and 0.85 along c, with a root mean square of 2.03. On their own k-mesh, these sums have 0.36 states per eV and atom at the Fermi level.", "The resistivity times λ is 26.3 × 10⁻¹⁶ Ω m² in the ab plane and 181 along c, with a harmonic mean of 36.8."]}, "run_times": {"this_property": ["r²SCAN single point with band energies, 5 runs (26 atoms, 108 k-points): from 24 s (bands at 42 k-points) to 3.4 min (bands at 320 k-points) on 16 vCPUs (Intel Xeon), summing to 7.9 min.", "BoltzTraP2, band interpolation and Boltzmann transport, 3 runs (26 atoms, 9 bands): from 2 s (24 irreducible k-points) to 2 s (84 irreducible k-points) on 4 vCPUs (AMD EPYC), summing to 6 s.", "Together these used 2.1 vCPU-hours."]}}